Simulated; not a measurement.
{"subject": "Segregation of Zr to the Σ13 (320)[001] symmetric tilt boundary of Cu (fcc)", "series": ["Guests at the Σ13 (320)[001] symmetric tilt boundary of Cu (fcc), in which the guest changes", "Zr at the grain boundaries of Cu (fcc), in which the boundary changes", "Zr at the Σ13 (320)[001] symmetric tilt boundary of fcc metals, in which the host changes"], "method": "Plane-wave PAW r²SCAN, at a cutoff of 450 eV, with no spin–orbit coupling, zero-point energy or entropy. The periodic cell has 150 sites and one guest for every 0.69 nm² of the boundary, 8.4 Å from its images. Its size is fixed, and its second boundary, whose atoms are held, is 12.6 Å away. The learned potential PET-MAD proposed forms at the boundary from 23 starts. r²SCAN relaxed 7 of those forms, mostly the likeliest to be lowest. The perfect crystal, in a cell of 108 sites, was searched likewise. The starts had the guest both on sites and in holes, and an atom that it replaces goes to the perfect crystal. A guest beside a vacancy wasn't tried, and a large one may lie lower there. Relaxations ran to 0.015 eV/Å, looser than the program's default, on 6 k-points with a Gaussian smearing of 0.25 eV. Each energy is a single point on 35 k-points, at a smearing of 0.15 eV, with a search for lower electronic states, extrapolated to no smearing. In those the program solves a few k-points and interpolates to the rest, which isn't its default, and the search's trials take a coarser mesh. The other cells' meshes are about as dense. The other methods are such single points on r²SCAN's lowest structures, scaled to their own volume of Cu: PBEsol (360 eV, lengths × 0.9964) and RPBE (360 eV, lengths × 1.0269). Neighbours are an element's atoms up to 1.25 times as far as its nearest. A segregation energy is a form's energy less that of the guest's lowest form in the perfect crystal, so a negative one means that the boundary binds it. Whether the guest would dissolve or precipitate isn't tested.", "known_errors": "In our tests on 14 cases in metals, twice the area moved the lowest segregation energy by 0.04 eV on average (6% of the mean size, and at most 0.20 eV), and the change in the work of separation by 0.05 eV on average (5% of the mean size, and at most 0.39 eV). Harder searches on other potentials found a form over 0.05 eV lower, in the bulk or at the boundary, in none of 40 random cases, and on the faces in 1 of 40.", "lab_check": "This sort missed its lab check, of segregation energies in metals. Differences between guests' enthalpies in one metal were off by 0.43 eV, or 139% of their measured size. The median of three of our higher-energy boundaries stood for a polycrystal. Ours is the lowest site's energy at 0 K, while a measurement is made hot, and averages over many sites.", "clean_boundary": {"method": "r²SCAN", "crystal": "fcc", "sigma": 13, "disorientation_deg": 22.62, "energy_J_m2": 0.842, "excess_volume_A": 0.23, "work_of_separation_J_m2": 3.01, "roomiest_hole_radius_A": 1.97, "roomiest_hole_radius_in_the_bulk_A": 1.79, "repeat_in_coincidence_cells": 1, "found_by": "A search of 3,648 trials on interatomic potentials, ranked by the learned PET-MAD, varied the grains' slide, the boundary's number of atoms and its repeat, at the crystal's composition. r²SCAN relaxed the lowest candidates, and this is the lowest of those that ended soundly, or the simplest that ties with it. Another form lies within 3% of its energy."}, "in_the_perfect_crystal": [{"form": "in place of Cu", "r²SCAN": {"site_without_the_guest": {"neighbours": "12 Cu at a mean 2.53 Å", "Voronoi_volume_A3": 11.4}, "guest_to_neighbours_A": {"Cu": [2.63, 2.63, 2.63, 2.63, 2.63, 2.63, 2.63, 2.63, 2.63, 2.63, 2.63, 2.63]}, "guest_Voronoi_volume_A3": 12.9, "largest_move_of_the_host_A": 0.11, "guest_Bader_charge_e": 1.51}}], "at_the_boundary": [{"form": "in place of Cu, on the plane (the roomiest site)", "such_places_per_nm2": 4.34, "r²SCAN": {"site_without_the_guest": {"neighbours": "13 Cu at a mean 2.68 Å", "Voronoi_volume_A3": 13.4}, "guest_to_neighbours_A": {"Cu": [2.73, 2.73, 2.74, 2.74, 2.74, 2.74, 2.76, 2.76, 2.77, 2.77, 2.8, 2.86, 2.86]}, "guest_Voronoi_volume_A3": 14.9, "largest_move_of_the_host_A": 0.16, "guest_Bader_charge_e": 1.61, "segregation_energy_eV": -1.29}}, {"form": "in place of Cu, 2.7 Å from the plane", "such_places_per_nm2": 8.68, "r²SCAN": {"site_without_the_guest": {"neighbours": "12 Cu at a mean 2.55 Å", "Voronoi_volume_A3": 11.8}, "guest_off_that_site_A": 0.48, "guest_to_neighbours_A": {"Cu": [2.68, 2.7, 2.7, 2.74, 2.74, 2.78, 2.78, 2.79, 2.8, 2.8, 2.82, 2.84, 2.9]}, "guest_Voronoi_volume_A3": 14.9, "largest_move_of_the_host_A": 1.13, "guest_Bader_charge_e": 1.62, "segregation_energy_eV": -0.9}}, {"form": "in place of Cu, 1.7 Å from the plane", "such_places_per_nm2": 8.68, "r²SCAN": {"site_without_the_guest": {"neighbours": "11 Cu at a mean 2.56 Å", "Voronoi_volume_A3": 12.5}, "guest_off_that_site_A": 0.51, "guest_to_neighbours_A": {"Cu": [2.55, 2.55, 2.66, 2.7, 2.7, 2.76, 2.77, 2.84, 2.95, 2.96, 2.97, 3.04, 3.06, 3.09, 3.1]}, "guest_Voronoi_volume_A3": 14.8, "largest_move_of_the_host_A": 0.46, "guest_Bader_charge_e": 1.62, "segregation_energy_eV": -0.83}}, {"form": "on a site of Cu, whose atom it has pushed into a hole, 1.3 Å from the plane", "such_places_per_nm2": 8.68, "r²SCAN": {"site_without_the_guest": {"neighbours": "12 Cu at a mean 2.56 Å", "Voronoi_volume_A3": 11.8}, "guest_to_neighbours_A": {"Cu": [2.65, 2.67, 2.67, 2.67, 2.68, 2.68, 2.73, 2.74, 2.74, 2.76, 2.78, 2.83, 2.84]}, "guest_Voronoi_volume_A3": 13.9, "largest_move_of_the_host_but_for_the_pushed_atom_A": 0.61, "guest_Bader_charge_e": 1.57, "segregation_energy_eV": -0.42}}, {"form": "in place of Cu, 1.3 Å from the plane", "such_places_per_nm2": 8.68, "r²SCAN": {"site_without_the_guest": {"neighbours": "12 Cu at a mean 2.56 Å", "Voronoi_volume_A3": 11.8}, "guest_to_neighbours_A": {"Cu": [2.59, 2.63, 2.63, 2.64, 2.65, 2.65, 2.7, 2.72, 2.72, 2.75, 2.75, 2.75]}, "guest_Voronoi_volume_A3": 13.7, "largest_move_of_the_host_A": 0.23, "guest_Bader_charge_e": 1.52, "segregation_energy_eV": -0.32}}, {"form": "in place of Cu, on the plane", "such_places_per_nm2": 4.34, "r²SCAN": {"site_without_the_guest": {"neighbours": "11 Cu at a mean 2.51 Å", "Voronoi_volume_A3": 11.8}, "guest_to_neighbours_A": {"Cu": [2.59, 2.59, 2.62, 2.62, 2.62, 2.62, 2.64, 2.64, 2.64, 2.65, 2.79, 3.2, 3.2]}, "guest_Voronoi_volume_A3": 13.6, "largest_move_of_the_host_A": 0.15, "guest_Bader_charge_e": 1.54, "segregation_energy_eV": -0.08}}, {"form": "in place of Cu, 1.1 Å from the plane (the tightest site)", "such_places_per_nm2": 8.68, "r²SCAN": {"site_without_the_guest": {"neighbours": "10 Cu at a mean 2.46 Å", "Voronoi_volume_A3": 11.3}, "guest_off_that_site_A": 0.43, "guest_to_neighbours_A": {"Cu": [2.43, 2.58, 2.58, 2.61, 2.66, 2.7, 2.7, 2.71, 2.71, 2.83, 3.03]}, "guest_Voronoi_volume_A3": 14.1, "largest_move_of_the_host_A": 0.64, "guest_Bader_charge_e": 1.54, "segregation_energy_eV": 0.05}}], "lowest_form": {"segregation_energy_eV": {"r²SCAN": -1.29, "PBEsol": -1.28, "RPBE": -1.04}, "agreement": "The methods agree on the sign. In r²SCAN, PBEsol and RPBE the boundary binds the guest. They span 0.25 eV, or 19% of the largest."}, "cohesion": {"method": "The cell is parted at the weakest cut that was found for the clean boundary (others may be as weak) by 13 Å of vacuum, with a dipole correction, and relaxed. The change in the work of separation is the guest's energy on the faces less that in its lowest form at the boundary (Rice and Wang's measure), so a positive one strengthens it and a negative one embrittles it. This is ideal brittle parting, with no plasticity, and it matters only as far as the guest gathers there. r²SCAN relaxed 4 of the potential's forms on the faces.", "lab_check": "This sort passed its lab check, of the sign of a guest's effect on cohesion in metals. Most of those measurements are loose, and the size of the change is unchecked.", "with_the_guest_in_its_lowest_form_on_or_just_under_either_face": {"form": "in place of Cu, in the outermost plane of a face", "r²SCAN": {"site_without_the_guest": {"neighbours": "7 Cu at a mean 2.48 Å"}, "guest_off_that_site_A": 0.34, "guest_to_neighbours_A": {"Cu": [2.64, 2.66, 2.66, 2.66, 2.66, 2.7, 2.75]}, "largest_move_of_the_host_A": 0.17, "guest_Bader_charge_e": 1.42, "change_in_work_function_eV": -0.46, "segregation_energy_eV": -0.47}, "change_in_work_of_separation_eV_per_guest": {"r²SCAN": 0.83, "PBEsol": 0.87, "RPBE": 1.06}, "at_this_coverage": {"r²SCAN": {"J_m2": 0.19, "percent_of_the_clean_work": 6.4}}, "agreement": "The methods agree on the sign. In r²SCAN, PBEsol and RPBE it raises the work of separation of the boundary. They span 0.23 eV, or 22% of the largest."}, "with_the_guest_left_where_that_cut_finds_it": "the same form"}, "structure": {"about": "The lowest form at the boundary, relaxed in r²SCAN, in Å, from the guest outwards. The boundary is normal to z.", "cell": [[5.363, 6.446, 0.0], [-5.363, 6.446, 0.0], [0.0, 0.0, 25.242]], "atoms": "Zr 0.00 0.00 0.00; Cu 0.00 -2.46 1.17; Cu 0.00 -2.47 -1.17; Cu 1.82 1.56 1.32; Cu 1.82 1.56 -1.32; Cu -1.82 1.56 -1.32; Cu -1.82 1.56 1.32; Cu 1.80 -0.91 1.89; Cu 1.80 -0.91 -1.89; Cu -1.80 -0.92 -1.89; Cu -1.80 -0.92 1.89; Cu 0.00 2.80 0.00; Cu 0.00 0.55 -2.81; Cu 0.00 0.55 2.81; Cu 3.49 0.01 0.00; Cu -3.50 0.01 0.00; Cu 0.00 3.03 2.46; Cu 0.00 3.03 -2.46; Cu 0.00 -1.89 3.47; Cu 0.00 -1.89 -3.47; Cu 1.77 -3.75 0.00; Cu -1.78 -3.75 0.00; Cu 3.59 0.53 2.75; Cu 3.59 0.53 -2.75; Cu -3.60 0.53 -2.75; Cu -3.60 0.53 2.75; Cu 1.78 -3.42 2.49; Cu 1.78 -3.42 -2.49; Cu -1.79 -3.42 2.49; Cu -1.79 -3.42 -2.49; Cu 1.82 4.07 1.14; Cu 1.82 4.07 -1.14; Cu -1.82 4.07 1.14; Cu -1.82 4.07 -1.14; Cu 1.79 2.03 3.85; Cu 1.79 2.02 -3.86; Cu -1.79 2.03 -3.85; Cu -1.79 2.03 3.85; Cu 1.80 -0.42 4.35; Cu 1.80 -0.42 -4.35; Cu -1.81 -0.42 4.35; Cu -1.81 -0.42 -4.35; Cu 0.00 -4.96 1.27; Cu 0.00 -4.97 -1.27; Cu 3.59 -1.91 3.47; Cu 3.59 -1.91 -3.47; Cu -3.60 -1.91 -3.47; Cu -3.60 -1.91 3.47; Cu 0.00 1.05 5.31; Cu 0.00 1.05 -5.32; Cu 0.00 5.52 -1.73; Cu 0.00 5.53 1.73; Cu 0.00 -4.42 3.83; Cu 0.00 -4.42 -3.83; Cu 1.78 -2.90 -4.91; Cu 1.78 -2.91 4.91; Cu -1.79 -2.91 4.91; Cu -1.79 -2.90 -4.91; Cu 0.00 3.53 4.92; Cu 0.00 3.52 -4.92; Cu 0.00 -1.41 5.89; Cu 0.00 -1.41 -5.89; Cu 3.58 1.05 5.29; Cu 3.58 1.05 -5.29; Cu -3.59 1.05 5.29; Cu -3.59 1.05 -5.29; Cu 1.79 0.06 6.79; Cu -1.79 0.06 6.79; Cu 1.79 0.06 -6.80; Cu 3.58 -1.41 5.88; Cu -1.79 0.06 -6.79; Cu 3.58 -1.41 -5.88; Cu -3.58 -1.41 5.88; Cu -3.58 -1.41 -5.88; Cu 1.79 2.54 6.34; Cu -1.80 2.54 -6.34; Cu -1.80 2.55 6.34; Cu 1.79 2.54 -6.34; Cu 0.00 6.01 4.30; Cu 0.00 6.01 -4.30; Cu 0.00 -3.89 6.33; Cu 0.00 -3.89 -6.33; Cu 0.00 1.56 7.76; Cu 0.00 1.56 -7.77; Cu 1.79 -2.39 -7.38; Cu 1.79 -2.39 7.38; Cu -1.79 -2.39 7.38; Cu -1.79 -2.39 -7.38; Cu 0.00 -0.92 8.35; Cu 0.00 -0.92 -8.35; Cu 0.00 4.05 7.38; Cu 0.00 4.05 -7.38; Cu 3.58 1.56 7.75; Cu 3.58 1.56 -7.76; Cu -3.58 1.56 7.75; Cu -3.58 1.56 -7.76; Cu 3.58 -0.92 8.35; Cu 3.58 -0.92 -8.35; Cu -3.58 -0.92 8.35; Cu -3.58 -0.92 -8.35; Cu 0.00 -6.39 6.78; Cu 0.00 -6.39 -6.78; Cu 1.79 0.55 9.19; Cu -1.79 0.55 9.19; Cu 1.79 0.55 -9.20; Cu -1.79 0.55 -9.19; Cu 0.00 -3.37 8.82; Cu 0.00 -3.37 -8.82; Cu 1.78 3.08 8.82; Cu -1.79 3.07 8.82; Cu -1.79 3.07 -8.82; Cu 1.79 3.08 -8.82; Cu 1.79 -1.87 9.91; Cu 1.79 -1.87 -9.91; Cu -1.79 -1.87 9.92; Cu -1.79 -1.87 -9.92; Cu 0.00 2.08 10.18; Cu 0.00 2.08 -10.18; Cu 0.00 -0.44 10.88; Cu 0.00 -0.44 -10.89; Cu 0.00 4.57 9.91; Cu 0.00 4.57 -9.92; Cu 0.00 -5.90 9.19; Cu 0.00 -5.90 -9.19; Cu 3.57 2.08 10.18; Cu 3.57 2.08 -10.18; Cu -3.58 2.08 10.18; Cu -3.58 2.08 -10.18; Cu 3.57 -0.44 10.88; Cu 3.57 -0.44 -10.89; Cu -3.58 -0.44 10.88; Cu -3.58 -0.44 -10.89; Cu 1.78 1.05 11.49; Cu -1.79 1.05 11.49; Cu 1.78 1.05 -11.49; Cu -1.79 1.05 -11.49; Cu 0.00 -2.87 11.35; Cu 0.00 -2.87 -11.35; Cu 1.78 3.58 11.35; Cu -1.79 3.58 11.35; Cu 1.78 3.58 -11.35; Cu -1.79 3.58 -11.35; Cu 0.00 -5.39 11.49; Cu 0.00 -5.39 -11.49; Cu 1.78 -1.37 12.62; Cu -1.79 -1.37 12.62; Cu 0.00 2.40 12.62; Cu 1.78 -4.05 12.62; Cu -1.79 -4.05 12.62; Cu 0.00 5.07 12.62"}, "run_times": ["relaxations with the learned potential PET-MAD, which propose the guest's sites, 3 runs (108 to 150 atoms): 88 to 218 s each on 16 vCPUs (AMD EPYC, Intel Xeon).", "r²SCAN relaxation, 4 runs (108 to 109 atoms): 95 to 267 s each on 8 vCPUs (AMD EPYC).", "r²SCAN single point, with a search for lower electronic states, in the DFT code, 4 runs (108 to 150 atoms): 354 to 1,244 s each on 16 vCPUs (AMD EPYC, Intel Xeon).", "PBEsol stresses of the perfect crystal, for its lattice, in the DFT code (1 atoms): 4 s on 16 vCPUs (AMD EPYC).", "PBEsol single point, with a search for lower electronic states, in the DFT code, 2 runs (108 atoms): 319 to 585 s each on 8 vCPUs (AMD EPYC).", "RPBE stresses of the perfect crystal, for its lattice, in the DFT code (1 atoms): 5 s on 16 vCPUs (AMD EPYC).", "RPBE single point, with a search for lower electronic states, in the DFT code, 2 runs (108 atoms): 466 to 680 s each on 8 vCPUs (AMD EPYC, Intel Xeon).", "r²SCAN relaxation, 8 runs (150 to 151 atoms): 126 to 388 s each on 16 vCPUs (AMD EPYC, Intel Xeon).", "r²SCAN relaxation, 10 runs (150 atoms): 12 to 23 s each on one H100.", "r²SCAN single point, with a search for lower electronic states, in the DFT code, 9 runs (150 to 151 atoms): 49 to 69 s each on one H100.", "PBEsol single point, with a search for lower electronic states, in the DFT code, 2 runs (150 atoms): 31 s each on one H100.", "PBEsol single point, with a search for lower electronic states, in the DFT code, 2 runs (150 atoms): 21 to 34 s each on one H200.", "RPBE single point, with a search for lower electronic states, in the DFT code, 2 runs (150 atoms): 26 to 33 s each on one H100.", "RPBE single point, with a search for lower electronic states, in the DFT code, 2 runs (150 atoms): 21 to 28 s each on one H200.", "r²SCAN relaxation (150 atoms): 16 s on one H200."]}